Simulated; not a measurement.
{"series": "In clusters on bare cubic TaN(100), distorted", "what_changes": "the number of atoms", "about": "These values are gathered from the members' own records, and the series may have further members that aren't given here. A pair of members is compared in the methods that have both. The methods disagree on it if two put it in opposite orders, each by more than any stated margin, and it's otherwise too close to tell if one is within that margin. Signs are counted likewise. A percentage is null where the mean size is within the margin. Agreement between methods doesn't show that they're right.", "quantities": [{"quantity": "binding of the last atom, against a lone adatom, in eV", "methods_and_checks": ["Slab DFT in our DFT code, on the lowest flat and heaped clusters that a search with learned potentials and DFT found. Each semilocal method relaxed those, and any hybrid's or VASP's values are single points. A positive binding is a gain. One that breaks or much stretches a bond of the slab counts as reacted, and is used only where no other was found, or where most clusters react. A cluster is heaped if an atom sits on top of others, or stands over 1.2 Å above one and clearly further from the slab, so an upright one counts. Any other is called flat, and can be tilted, puckered or even three-dimensional. Either may be a saddle. This method missed our own marks against measurements. In r²SCAN+rVV10, dimers' binding on metals had a median error of 47% (0.09 eV; always guessing the measured median gives 34%), too strong in 6 of 14, with the right sign in 10 of 11 changes over 0.1 eV. Lone atoms' binding, nearly all on metals, had a median error of 26% (0.53 eV; always guessing the measured median gives 15%), too strong in 21 of 26, with the right sign in 48 of 62 changes over 0.1 eV. Whether the flat cluster of six is the lower gave the observed wetting in 50 of 59 pairs, and wrongly said 'wets' in 9 and 'does not wet' in 0, while guessing that metals alone are wetted gets 50. No nitride, silica or passivated face was among these. The search can miss a form's lowest cluster, and the slab, its mesh or a sheet's cell can be too small. A search of twice the effort from another seed, on 25 random pairs whose surface mostly stays intact, ended over 0.1 eV lower for 8 of 129 structures and as much higher for 1 (by at most 1.2 eV, or 11% of that one's binding against free atoms). It found 6 forms that the first hadn't, and missed 3. With a denser mesh (and a metal one layer thicker) or a wider sheet, the binding per atom of 12 clusters of four against free atoms moved by at most 0.09 eV (2%). Heaped less flat moved by at most 0.11 eV (10% of its mean size), but for one case whose new search missed the lowest heap, by 2.0 eV."], "members": [{"member": "2 atoms", "note": "Its own record lists doubts.", "PBEsol": 0.45, "r²SCAN+rVV10": 0.27, "RPBE": 0.39}, {"member": "3 atoms", "note": "Its own record lists doubts.", "PBEsol": 0.32, "r²SCAN+rVV10": 0.43, "RPBE": 0.26}, {"member": "4 atoms", "note": "Its own record lists doubts.", "PBEsol": 0.4, "r²SCAN+rVV10": 0.17, "RPBE": 0.27}, {"member": "5 atoms", "note": "Its own record lists doubts.", "PBEsol": 0.31, "r²SCAN+rVV10": 0.34, "RPBE": 0.29}, {"member": "6 atoms", "note": "Its own record lists doubts.", "PBEsol": 0.54, "r²SCAN+rVV10": 0.51, "RPBE": 0.47}], "agreement": {"margin": 0.05, "all methods": {"on_each_member's_sign": {"agree": 5, "disagree": 0}, "on_each_pair's_order": {"agree": 4, "disagree": 4, "too_close_to_tell": 2}}, "r²SCAN+rVV10 against PBEsol": {"on_each_member's_sign": {"agree": 5, "disagree": 0}, "on_each_pair's_order": {"agree": 4, "disagree": 4, "too_close_to_tell": 2}, "mean_difference": -0.06, "mean_absolute_difference_as_percent_of_the_mean_size": 28.7, "mean_absolute_difference_in_changes_between_members_as_percent_of_their_mean_size": 150.8}, "RPBE against PBEsol": {"on_each_member's_sign": {"agree": 5, "disagree": 0}, "on_each_pair's_order": {"agree": 6, "disagree": 0, "too_close_to_tell": 4}, "mean_difference": -0.068, "mean_absolute_difference_as_percent_of_the_mean_size": 16.8, "mean_absolute_difference_in_changes_between_members_as_percent_of_their_mean_size": 39.0}}}, {"quantity": "heaped less flat, for the whole cluster (positive if flat is lower), in eV", "methods_and_checks": ["Slab DFT in our DFT code, on the lowest flat and heaped clusters that a search with learned potentials and DFT found. Each semilocal method relaxed those, and any hybrid's or VASP's values are single points. A positive binding is a gain. One that breaks or much stretches a bond of the slab counts as reacted, and is used only where no other was found, or where most clusters react. A cluster is heaped if an atom sits on top of others, or stands over 1.2 Å above one and clearly further from the slab, so an upright one counts. Any other is called flat, and can be tilted, puckered or even three-dimensional. Either may be a saddle. This method missed our own marks against measurements. In r²SCAN+rVV10, dimers' binding on metals had a median error of 47% (0.09 eV; always guessing the measured median gives 34%), too strong in 6 of 14, with the right sign in 10 of 11 changes over 0.1 eV. Lone atoms' binding, nearly all on metals, had a median error of 26% (0.53 eV; always guessing the measured median gives 15%), too strong in 21 of 26, with the right sign in 48 of 62 changes over 0.1 eV. Whether the flat cluster of six is the lower gave the observed wetting in 50 of 59 pairs, and wrongly said 'wets' in 9 and 'does not wet' in 0, while guessing that metals alone are wetted gets 50. No nitride, silica or passivated face was among these. The search can miss a form's lowest cluster, and the slab, its mesh or a sheet's cell can be too small. A search of twice the effort from another seed, on 25 random pairs whose surface mostly stays intact, ended over 0.1 eV lower for 8 of 129 structures and as much higher for 1 (by at most 1.2 eV, or 11% of that one's binding against free atoms). It found 6 forms that the first hadn't, and missed 3. With a denser mesh (and a metal one layer thicker) or a wider sheet, the binding per atom of 12 clusters of four against free atoms moved by at most 0.09 eV (2%). Heaped less flat moved by at most 0.11 eV (10% of its mean size), but for one case whose new search missed the lowest heap, by 2.0 eV."], "members": [{"member": "4 atoms", "note": "Its own record lists doubts.", "PBEsol": 0.84, "RPBE": 0.49}, {"member": "5 atoms", "note": "Its own record lists doubts.", "PBEsol": 0.33, "r²SCAN+rVV10": 0.38, "RPBE": 0.24}, {"member": "6 atoms", "note": "Its own record lists doubts.", "PBEsol": 0.52, "r²SCAN+rVV10": 0.56, "RPBE": 0.41}], "agreement": {"margin": 0.05, "all methods": {"on_each_member's_sign": {"agree": 3, "disagree": 0}, "on_each_pair's_order": {"agree": 3, "disagree": 0}}, "RPBE against PBEsol": {"on_each_member's_sign": {"agree": 3, "disagree": 0}, "on_each_pair's_order": {"agree": 3, "disagree": 0}, "mean_difference": -0.183, "mean_absolute_difference_as_percent_of_the_mean_size": 32.5, "mean_absolute_difference_in_changes_between_members_as_percent_of_their_mean_size": 51.0}, "r²SCAN+rVV10 against PBEsol": {"on_each_member's_sign": {"agree": 2, "disagree": 0}, "on_each_pair's_order": {"agree": 1, "disagree": 0}, "mean_difference": 0.045, "mean_absolute_difference_as_percent_of_the_mean_size": 10.6, "mean_absolute_difference_in_changes_between_members_as_percent_of_their_mean_size": 5.3}}}]}